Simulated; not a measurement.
{"material": "R-3m Bi₂Se₃(0001) on I-42m Cu₂CdGeTe₄(110)", "family": "junctions of semiconductors and insulators", "design": {"substrate": "Cu2CdGeTe4", "film": "Bi2Se3", "fit": 1}, "method": "One abrupt interface between two stoichiometric slabs in vacuum, at 0 K, with the film strained to the substrate. Indices are on the axes of each space group's standard setting. Each crystal was relaxed beforehand in r²SCAN+rVV10 in VASP. The learned potential PET-MAD ranked its faces and endings, and with D3 chose the arrangement, and but for magnetic metals and some other magnets set the film's thinning and inner displacements and each slab's far face, which DFT holds as they are. r²SCAN+rVV10 in our DFT code (PAW, 480 eV, dipole correction) relaxed up to 6 Å on each side of the interface, and the same atoms of each slab alone, for up to three pairs of endings. The values are those of the pair with the highest work of separation less the cost of its two cuts, which is the potential's less what the bare slabs gain in DFT. Band edges are those of the unstrained bulk crystals in HSE06, plus any spin–orbit shift, lined up by the atoms' potentials in each slab's middle, and followed to the interface along any field there. The spin–orbit shifts of Cu₂CdGeTe₄ and Bi₂Se₃ are HSE06's own, on that build. They're how far the whole zone's edges move, against the mean potential, when the coupling is turned on.", "check_against_measurements": {"summary": "The valence offsets were compared with published measurements on 103 pairs, whatever face was measured, and the conduction offsets on 40, many of them derived from measured gaps. They were 0.91 and 0.93 eV off (root mean square). Half of the valence offsets were within 0.38 eV, but 19 missed by over 1 eV, and the worst by 3.9 eV. Sorted afterwards, those with a face that is said to be made neutral by a partly filled plane, or with a warning of a field, did no better than predicting no change, and those with a gap of over 6 eV were about 1.2 eV off. The work and the dipole are unchecked. About a fifth of the library was added after this comparison: most of its magnets, ordered alloys and semimetals, every crystal of over 24 atoms, and those with Pr, Nd or a noble gas.", "properties": {"valence offset": {"bar": "missed, with a mean error in a change of 0.92 eV, against a bar of 0.35 and 1.76 for predicting no change", "least_change_taken_as_resolved": "0.95 eV"}, "conduction offset": {"bar": "missed, with a mean error in a change of 0.70 eV, against a bar of 0.35 and 1.42 for predicting no change", "least_change_taken_as_resolved": "0.95 eV"}}}, "known_limit": "Our DFT code often warns that a k-mesh, which is shifted off Γ, lacks the crystal's symmetry. For 107 bulk crystals with that warning, the HSE06 gaps were within 0.1 eV of VASP's. Its effect on the slabs is untested.", "warnings": ["Nothing tests how far the two crystals would react in time, or whether this interface could be grown. Other faces, endings or oxygen contents can give very different values."], "caution": "Some of these results are doubtful; see the notes after them.", "substrate": {"formula": "Cu2CdGeTe4", "space_group": "I-42m", "lattice_lengths_A": [6.153, 6.153, 11.938], "face": "(110)", "cells_in_the_ending": 1, "outer_planes_before_relaxing": "CuTe, CdGeTe₂ at 2.2 Å (the cut goes through a plane of Cu₂Te₂, and leaves it partly filled, with CuTe)", "on_the_relaxed_bare_face": "each element's outermost atom lies at a depth of 0.0 Å for Te, 0.8 Å for Cu, 2.2 Å for Ge and 2.8 Å for Cd", "hse06_gap_eV": 0.45, "r2scan_rvv10_gap_without_spin_orbit_coupling_eV": 0.16, "spin_orbit_coupling_included": true, "bare_ionisation_energy_eV": 5.12, "bare_electron_affinity_eV": 4.67}, "film": {"formula": "Bi2Se3", "space_group": "R-3m", "lattice_lengths_A": [4.148, 4.148, 29.205], "face": "(0001)", "cells_in_the_ending": 1, "outer_planes_before_relaxing": "Se, Bi at 1.6 Å", "on_the_relaxed_bare_face": "each element's outermost atom lies at a depth of 0.0 Å for Se and 1.5 Å for Bi", "note": "The lattice lengths are the unstrained crystal's, and the bare levels the strained film's.", "hse06_gap_eV": null, "r2scan_rvv10_gap_without_spin_orbit_coupling_eV": 0.57, "spin_orbit_coupling_included": true, "bare_ionisation_energy_eV": null, "bare_electron_affinity_eV": null}, "fit": "7 cells of Bi₂Se₃(0001) on 2 of Cu₂CdGeTe₄(110), with [10-10] along [1-11], in 103.9 Å² and 201 atoms; the film is strained by +4.0% and −4.2% in the plane and +0.5% along its normal", "values": {"valence_offset_eV": null, "conduction_offset_eV": null, "work_of_separation_J_per_m2": 0.28, "shortest_distance_across_A": 2.38, "interface_dipole_eV": null, "alignment": null}, "standard_errors": {"valence_offset_eV": null, "conduction_offset_eV": null, "interface_dipole_eV": null}, "definitions": {"valence_offset_eV": "The film's valence edge less the substrate's.", "conduction_offset_eV": "The film's conduction edge less the substrate's.", "work_of_separation_J_per_m2": "The energy to part the interface into two relaxed slabs, with the film still strained.", "shortest_distance_across_A": "The shortest distance between an atom of the substrate and one of the film.", "interface_dipole_eV": "How far joining raises the film's levels against the substrate's, from where a common vacuum level puts them.", "standard_errors": "Rough allowances for tied endings, a field in a slab, charge in r²SCAN's bands or a semimetal's gap on the k-mesh. They aren't statistical, and leave out the method's own error."}, "search": ["the learned potential PET-MAD, with D3's dispersion, relaxed 32 placings, and has a work of separation of 0.31 J/m² for this one", "Cu₂CdGeTe₄ ends, before relaxing and in one cell of its face, in CuTe, CdGeTe₂ at 2.2 Å (the cut goes through a plane of Cu₂Te₂, and leaves it partly filled, with CuTe)", "Bi₂Se₃ ends, before relaxing and in one cell of its face, in Se, Bi at 1.6 Å"], "other_endings": [], "bonding": "shortest distance across 2.38 Å (Se–Cu, the film's atom first); contacts within 1.17 times their covalent radii and 0.7 Å of both atoms' shortest: Se–Cu 1.9 per nm² at 2.38–2.42 Å", "structure": {"cell_A": [[7.386, 0.0, 0.0], [2.864, 14.063, 0.0], [0.0, 0.0, 69.12]], "symbols": "Cu Te Cd Ge Te Te Te Cu Cu Te Cd Ge Te Te Te Cu Cu Te Cd Ge Te Te Te Cu Cu Te Cd Ge Te Te Te Cu Cu Te Cd Ge Te Te Te Cu Cu Te Cd Ge Te Te Te Cu Cu Te Cd Ge Te Te Te Cu Cu Te Cd Ge Te Te Te Cu Cu Te Cd Ge Te Te Te Cu Cu Te Cd Ge Te Te Te Cu Cu Te Cd Ge Te Te Te Cu Cu Te Cd Ge Te Te Te Cu Se Bi Se Bi Se Se Bi Se Bi Se Se Bi Se Bi Se Se Bi Se Bi Se Se Bi Se Bi Se Se Bi Se Bi Se Se Bi Se Bi Se Se Bi Se Bi Se Se Bi Se Bi Se Se Bi Se Bi Se Se Bi Se Bi Se Se Bi Se Bi Se Se Bi Se Bi Se Se Bi Se Bi Se Se Bi Se Bi Se Se Bi Se Bi Se Se Bi Se Bi Se Se Bi Se Bi Se Se Bi Se Bi Se Se Bi Se Bi Se Se Bi Se Bi Se", "substrate_atoms": 96, "positions_from_the_learned_potential_A": [[2.07, 7.64, 8.02], [6.55, 1.07, 7.22], [3.1, 3.44, 10.06], [5.1, 7.03, 9.38], [2.54, 0.74, 9.64], [5.49, 4.44, 9.18], [6.14, 0.99, 11.52], [6.12, 3.59, 11.52], [1.56, 7.01, 11.74], [1.21, 4.49, 11.81], [5.13, 7.03, 13.84], [2.56, 3.52, 13.84], [5.1, 4.21, 13.84], [2.68, 0.89, 13.84], [1.23, 4.48, 15.89], [1.43, 7.03, 16.01], [6.26, 3.52, 16.01], [6.06, 0.97, 16.14], [2.56, 3.52, 18.19], [5.13, 7.03, 18.19], [2.54, 0.69, 18.19], [5.25, 4.41, 18.19], [6.06, 0.97, 20.24], [6.26, 3.52, 20.36], [1.43, 7.03, 20.36], [1.23, 4.48, 20.49], [5.13, 7.03, 22.54], [2.56, 3.52, 22.54], [5.1, 4.21, 22.54], [2.68, 0.89, 22.54], [1.23, 4.48, 24.59], [1.43, 7.03, 24.71], [6.26, 3.52, 24.71], [6.06, 0.97, 24.84], [2.56, 3.52, 26.89], [5.13, 7.03, 26.89], [2.54, 0.69, 26.89], [5.25, 4.41, 26.89], [6.06, 1.0, 28.95], [6.3, 3.58, 29.12], [8.69, 7.15, 29.2], [1.29, 4.56, 29.09], [3.34, 13.86, 30.74], [2.58, 3.56, 31.16], [5.22, 4.1, 31.42], [2.87, 0.93, 31.55], [1.41, 5.05, 32.9], [6.79, 3.62, 33.42], [4.34, 0.61, 8.02], [4.29, 8.11, 7.22], [8.23, 10.47, 10.06], [10.23, 14.06, 9.38], [7.66, 7.77, 9.64], [3.23, 11.47, 9.18], [3.88, 8.02, 11.52], [3.86, 10.62, 11.52], [6.68, 14.05, 11.74], [6.34, 11.52, 11.81], [2.86, 14.06, 13.84], [7.69, 10.55, 13.84], [2.84, 11.24, 13.84], [7.81, 7.92, 13.84], [6.36, 11.52, 15.89], [6.56, 14.06, 16.01], [3.99, 10.55, 16.01], [3.8, 8.0, 16.14], [7.69, 10.55, 18.19], [2.86, 14.06, 18.19], [7.66, 7.72, 18.19], [2.98, 11.44, 18.19], [3.8, 8.0, 20.24], [3.99, 10.55, 20.36], [6.56, 14.06, 20.36], [6.36, 11.52, 20.49], [2.86, 14.06, 22.54], [7.69, 10.55, 22.54], [2.84, 11.24, 22.54], [7.81, 7.92, 22.54], [6.36, 11.52, 24.59], [6.56, 14.06, 24.71], [3.99, 10.55, 24.71], [3.8, 8.0, 24.84], [7.69, 10.55, 26.89], [2.86, 14.06, 26.89], [7.66, 7.72, 26.89], [2.98, 11.44, 26.89], [3.82, 7.98, 28.97], [4.05, 10.53, 29.04], [3.57, 0.13, 29.2], [6.36, 11.6, 29.06], [5.64, 6.77, 30.72], [7.57, 10.57, 31.14], [2.81, 11.15, 31.2], [7.98, 7.96, 31.55], [6.56, 12.14, 32.93], [4.12, 11.68, 33.29], [2.44, 2.26, 61.9], [4.87, 2.21, 60.36], [3.46, 4.16, 58.42], [5.85, 4.09, 56.5], [4.71, 2.04, 54.94], [3.46, 4.17, 52.16], [5.89, 4.13, 50.6], [4.76, 2.1, 48.66], [3.39, 4.09, 46.72], [5.82, 4.05, 45.16], [4.81, 2.16, 42.38], [3.43, 4.13, 40.82], [5.86, 4.08, 38.9], [4.66, 2.06, 37.02], [3.32, 3.91, 35.44], [6.25, 0.25, 61.9], [1.29, 0.2, 60.36], [7.27, 2.15, 58.42], [2.27, 2.08, 56.5], [1.13, 0.03, 54.94], [7.27, 2.16, 52.16], [2.32, 2.12, 50.6], [1.18, 0.09, 48.66], [7.2, 2.08, 46.72], [2.24, 2.04, 45.16], [1.24, 0.15, 42.38], [7.24, 2.12, 40.82], [2.22, 2.04, 38.87], [3.99, 14.04, 36.93], [6.96, 2.06, 35.26], [9.35, 10.29, 61.9], [4.39, 10.25, 60.36], [2.98, 12.2, 58.42], [5.37, 12.13, 56.5], [4.23, 10.08, 54.94], [2.99, 12.21, 52.16], [5.42, 12.17, 50.6], [4.28, 10.14, 48.66], [2.91, 12.13, 46.72], [5.34, 12.09, 45.16], [4.34, 10.2, 42.38], [2.96, 12.17, 40.82], [5.36, 12.13, 38.75], [4.19, 9.95, 36.91], [2.91, 11.96, 35.32], [5.54, 12.3, 61.9], [7.97, 12.26, 60.36], [3.69, 0.14, 58.42], [6.08, 0.07, 56.5], [7.81, 12.09, 54.94], [3.7, 0.15, 52.16], [6.13, 0.11, 50.6], [7.86, 12.15, 48.66], [3.62, 0.07, 46.72], [6.06, 0.03, 45.16], [7.91, 12.21, 42.38], [3.67, 0.11, 40.82], [8.95, 14.05, 38.89], [7.72, 12.04, 36.95], [3.51, 0.03, 35.47], [2.2, 6.27, 61.9], [4.63, 6.23, 60.36], [3.22, 8.18, 58.42], [5.61, 8.11, 56.5], [4.47, 6.06, 54.94], [3.22, 8.19, 52.16], [5.65, 8.15, 50.6], [4.52, 6.12, 48.66], [3.15, 8.11, 46.72], [5.58, 8.07, 45.16], [4.57, 6.18, 42.38], [3.19, 8.15, 40.82], [5.57, 8.08, 38.9], [4.38, 6.02, 36.98], [3.0, 7.93, 35.39], [5.78, 8.28, 61.9], [8.2, 8.24, 60.36], [6.79, 10.19, 58.42], [9.19, 10.12, 56.5], [8.04, 8.07, 54.94], [6.8, 10.2, 52.16], [9.23, 10.16, 50.6], [8.09, 8.13, 48.66], [6.72, 10.12, 46.72], [9.16, 10.08, 45.16], [8.15, 8.19, 42.38], [6.77, 10.16, 40.82], [9.17, 10.11, 38.85], [7.98, 8.01, 37.02], [6.65, 9.88, 35.44], [6.01, 4.27, 61.9], [1.06, 4.22, 60.36], [7.03, 6.17, 58.42], [2.04, 6.1, 56.5], [0.89, 4.05, 54.94], [7.04, 6.18, 52.16], [2.08, 6.14, 50.6], [0.95, 4.11, 48.66], [6.96, 6.1, 46.72], [2.01, 6.06, 45.16], [1.0, 4.17, 42.38], [7.0, 6.14, 40.82], [2.0, 6.02, 38.91], [0.83, 4.01, 36.93], [6.76, 5.99, 35.45]], "relaxed_positions_A": [[2.07, 7.64, 8.02], [6.55, 1.07, 7.22], [3.1, 3.44, 10.06], [5.1, 7.03, 9.38], [2.54, 0.74, 9.64], [5.49, 4.44, 9.18], [6.14, 0.99, 11.52], [6.12, 3.59, 11.52], [1.56, 7.01, 11.74], [1.21, 4.49, 11.81], [5.13, 7.03, 13.84], [2.56, 3.52, 13.84], [5.1, 4.21, 13.84], [2.68, 0.89, 13.84], [1.23, 4.48, 15.89], [1.43, 7.03, 16.01], [6.26, 3.52, 16.01], [6.06, 0.97, 16.14], [2.56, 3.52, 18.19], [5.13, 7.03, 18.19], [2.54, 0.69, 18.19], [5.25, 4.41, 18.19], [6.06, 0.97, 20.24], [6.26, 3.52, 20.36], [1.43, 7.03, 20.36], [1.23, 4.48, 20.49], [5.13, 7.03, 22.54], [2.56, 3.52, 22.54], [5.1, 4.21, 22.54], [2.68, 0.89, 22.54], [1.23, 4.48, 24.59], [1.43, 7.03, 24.71], [6.26, 3.52, 24.71], [6.06, 0.97, 24.84], [2.56, 3.52, 26.89], [5.13, 7.03, 26.89], [2.54, 0.69, 26.89], [5.25, 4.41, 26.89], [6.04, 1.01, 28.93], [6.29, 3.58, 29.12], [8.69, 7.13, 29.19], [1.28, 4.55, 29.1], [3.3, 13.89, 30.72], [2.59, 3.56, 31.14], [5.22, 4.11, 31.42], [2.83, 0.95, 31.52], [1.41, 5.0, 32.91], [6.78, 3.6, 33.41], [4.34, 0.61, 8.02], [4.29, 8.11, 7.22], [8.23, 10.47, 10.06], [10.23, 14.06, 9.38], [7.66, 7.77, 9.64], [3.23, 11.47, 9.18], [3.88, 8.02, 11.52], [3.86, 10.62, 11.52], [6.68, 14.05, 11.74], [6.34, 11.52, 11.81], [2.86, 14.06, 13.84], [7.69, 10.55, 13.84], [2.84, 11.24, 13.84], [7.81, 7.92, 13.84], [6.36, 11.52, 15.89], [6.56, 14.06, 16.01], [3.99, 10.55, 16.01], [3.8, 8.0, 16.14], [7.69, 10.55, 18.19], [2.86, 14.06, 18.19], [7.66, 7.72, 18.19], [2.98, 11.44, 18.19], [3.8, 8.0, 20.24], [3.99, 10.55, 20.36], [6.56, 14.06, 20.36], [6.36, 11.52, 20.49], [2.86, 14.06, 22.54], [7.69, 10.55, 22.54], [2.84, 11.24, 22.54], [7.81, 7.92, 22.54], [6.36, 11.52, 24.59], [6.56, 14.06, 24.71], [3.99, 10.55, 24.71], [3.8, 8.0, 24.84], [7.69, 10.55, 26.89], [2.86, 14.06, 26.89], [7.66, 7.72, 26.89], [2.98, 11.44, 26.89], [3.8, 7.97, 28.97], [4.04, 10.53, 29.04], [3.57, 0.11, 29.19], [6.35, 11.6, 29.06], [5.61, 6.77, 30.73], [7.57, 10.57, 31.12], [2.8, 11.19, 31.19], [7.95, 7.97, 31.53], [6.57, 12.09, 32.94], [4.13, 11.64, 33.26], [2.44, 2.26, 61.92], [4.87, 2.21, 60.38], [3.46, 4.17, 58.44], [5.85, 4.09, 56.52], [4.71, 2.04, 54.96], [3.47, 4.17, 52.18], [5.9, 4.13, 50.62], [4.76, 2.1, 48.68], [3.39, 4.09, 46.74], [5.82, 4.05, 45.18], [4.82, 2.16, 42.4], [3.44, 4.13, 40.84], [5.87, 4.08, 38.93], [4.67, 2.05, 37.02], [3.31, 3.91, 35.42], [6.26, 0.25, 61.92], [1.3, 0.21, 60.38], [7.27, 2.16, 58.44], [2.28, 2.08, 56.52], [1.14, 0.04, 54.96], [7.28, 2.16, 52.18], [2.32, 2.12, 50.62], [1.19, 0.1, 48.68], [7.2, 2.08, 46.74], [2.25, 2.04, 45.18], [1.24, 0.16, 42.4], [7.25, 2.12, 40.84], [2.22, 2.05, 38.89], [3.99, 14.04, 36.96], [6.96, 2.06, 35.26], [9.36, 10.3, 61.92], [4.4, 10.25, 60.38], [2.99, 12.2, 58.44], [5.38, 12.13, 56.52], [4.24, 10.08, 54.96], [2.99, 12.21, 52.18], [5.42, 12.17, 50.62], [4.29, 10.14, 48.68], [2.92, 12.13, 46.74], [5.35, 12.09, 45.18], [4.34, 10.2, 42.4], [2.96, 12.17, 40.84], [5.36, 12.13, 38.77], [4.2, 9.95, 36.91], [2.94, 11.96, 35.3], [5.55, 12.31, 61.92], [7.97, 12.26, 60.38], [3.7, 0.15, 58.44], [6.09, 0.07, 56.52], [7.81, 12.09, 54.96], [3.7, 0.16, 52.18], [6.13, 0.12, 50.62], [7.86, 12.15, 48.68], [3.63, 0.07, 46.74], [6.06, 0.04, 45.18], [7.92, 12.21, 42.4], [3.67, 0.12, 40.84], [8.95, 14.06, 38.92], [7.74, 12.04, 36.94], [3.51, 0.02, 35.47], [2.21, 6.28, 61.92], [4.64, 6.23, 60.38], [3.22, 8.18, 58.44], [5.62, 8.11, 56.52], [4.48, 6.06, 54.96], [3.23, 8.19, 52.18], [5.66, 8.15, 50.62], [4.53, 6.12, 48.68], [3.16, 8.11, 46.74], [5.59, 8.07, 45.18], [4.58, 6.18, 42.4], [3.2, 8.15, 40.84], [5.57, 8.09, 38.92], [4.38, 6.0, 36.98], [3.0, 7.92, 35.38], [5.78, 8.29, 61.92], [8.21, 8.24, 60.38], [6.8, 10.19, 58.44], [9.19, 10.12, 56.52], [8.05, 8.07, 54.96], [6.81, 10.2, 52.18], [9.24, 10.16, 50.62], [8.1, 8.13, 48.68], [6.73, 10.12, 46.74], [9.16, 10.08, 45.18], [8.16, 8.19, 42.4], [6.77, 10.16, 40.84], [9.17, 10.1, 38.86], [7.98, 7.99, 37.02], [6.67, 9.89, 35.44], [6.02, 4.27, 61.92], [1.06, 4.22, 60.38], [7.04, 6.18, 58.44], [2.04, 6.1, 56.52], [0.9, 4.05, 54.96], [7.04, 6.18, 52.18], [2.09, 6.14, 50.62], [0.95, 4.11, 48.68], [6.97, 6.1, 46.74], [2.01, 6.06, 45.18], [1.01, 4.17, 42.4], [7.01, 6.14, 40.84], [2.02, 6.02, 38.94], [0.82, 4.0, 36.92], [6.76, 5.98, 35.43]], "largest_force_eV_per_A": 0.03}, "notes_on_the_results": {"warnings": ["Cu₂CdGeTe₄'s bare levels, and so the dipole, are those of its partly filled plane, and may be far from a real surface's. So may the line-up, where the crystals hardly bond.", "Over the whole zone, and with spin–orbit coupling, HSE06 leaves Bi₂Se₃ next to no gap, so it has no band edges to line up.", "The comparison with measurements had no search of the whole zone, and took every spin–orbit shift from r²SCAN, so it doesn't test how the edges of Cu₂CdGeTe₄ are found here."], "why_null": "Values of hse06_gap_eV, bare_ionisation_energy_eV, bare_electron_affinity_eV, valence_offset_eV, conduction_offset_eV, alignment and interface_dipole_eV that aren't known to be sound are left out."}, "run_times": ["structure search with the learned potential PET-MAD and D3 (201 atoms): 282 s on 16 vCPUs (AMD EPYC).", "r²SCAN+rVV10 potentials and edges of a bulk crystal in our DFT code, 2 runs (5 to 8 atoms): 7 to 10 s each on 16 vCPUs (AMD EPYC, Intel Xeon).", "HSE06 band edges of a bulk crystal in our DFT code, 2 runs (5 to 8 atoms): 9 to 37 s each on 16 vCPUs (AMD EPYC).", "r²SCAN+rVV10 relaxation of a slab in our DFT code, 3 runs (96 to 201 atoms): 94 to 1,199 s each on 16 vCPUs (AMD EPYC, Intel Xeon).", "r²SCAN+rVV10 single point of a slab in our DFT code (201 atoms): 366 s on 60 vCPUs (Intel Xeon).", "r²SCAN+rVV10 single point of a slab in our DFT code, 2 runs (96 to 105 atoms): 173 to 196 s each on 16 vCPUs (Intel Xeon).", "HSE06 band edges of Cu₂CdGeTe₄, at listed points and over the zone, in our DFT code (8 atoms): 32 s on 16 vCPUs (AMD EPYC).", "HSE06 band edges of Cu₂CdGeTe₄ over the zone, without and with spin–orbit coupling, each started from r²SCAN, in our DFT code (8 atoms): 765 s on 16 vCPUs (Intel Xeon).", "HSE06 band edges of Bi₂Se₃, at listed points and over the zone, in our DFT code (5 atoms): 15 s on 16 vCPUs (AMD EPYC).", "HSE06 band edges of Bi₂Se₃ over the zone, without and with spin–orbit coupling, each started from r²SCAN, in our DFT code (5 atoms): 351 s on 16 vCPUs (Intel Xeon)."]}